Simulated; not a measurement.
{"material": "R-3m PdCoO₂(0001) on Cmcm Ta₃N₅(001)", "family": "metals on semiconductors and insulators", "design": {"substrate": "Ta3N5", "film": "PdCoO2", "fit": 1}, "method": "One abrupt interface between two stoichiometric slabs in vacuum, at 0 K, with the film strained to the substrate. Indices are on the axes of each space group's standard setting. Each crystal was relaxed beforehand in r²SCAN+rVV10 in VASP. The learned potential PET-MAD ranked its faces and endings, and with D3 chose the arrangement, and but for magnetic metals and some other magnets set the film's thinning and inner displacements and each slab's far face, which DFT holds as they are. r²SCAN+rVV10 in our DFT code (PAW, 480 eV, dipole correction) relaxed up to 6 Å on each side of the interface, and the same atoms of each slab alone, for up to three pairs of endings. The values are those of the pair with the highest work of separation less the cost of its two cuts, which is the potential's less what the bare slabs gain in DFT. Band edges are those of the unstrained bulk crystals in HSE06, plus any spin–orbit shift from r²SCAN in VASP, lined up by the atoms' potentials in each slab's middle, and followed to the interface along any field there.", "check_against_measurements": {"summary": "The barriers were compared with published measurements on 249 pairs, whatever face was measured and with a pair's two barriers related by its measured gap, and were 0.45 eV off for electrons and 0.53 for holes (root mean square), with the largest misses on wide gaps. Their differences between two substrates under one metal beat predicting none, though for electrons only narrowly without the gaps of over 5 eV, but those between two metals on one substrate didn't: they were 0.44 eV off against 0.38, though 70% of those measured at 0.2 eV or more had the right sign. The works were compared with those of 62 pairs, mostly from liquid drops on ceramics or glass and then raised by 28% (the median by which the solid metals' calculated surface energies exceed their liquids' measured surface tensions), and were 0.76 J/m² too high on average, most of all on nitrides, SiC and diamond, and their differences were worse than predicting none (1.04 against 0.54 J/m²). The dipole is unchecked. Where two metals' barriers were calculated to differ by 0.65 eV or more, the measured difference was typically a third of that, so a ranking of metals is the calculation's, and may not hold in real contacts. The 25 electron barriers that were calculated at 0.6 eV or less, with 1.5 eV or more for holes, were 0.5 eV too low on average. About a fifth of the library was added after this comparison: most of its magnets, ordered alloys and semimetals, every crystal of over 24 atoms, and those with Pr, Nd or a noble gas. Eleven electron barriers with those metals, seven of them Cr's, were then 0.77 eV off, or 0.43 without Cr on BN, which was 2.2 eV too low. Three more were stopped unfinished.", "properties": {"electron barrier": {"bar": "missed, with an error in a change of substrate of 0.63 eV, against a bar of 0.40 and 1.31 for predicting no change", "least_change_taken_as_resolved": "0.65 eV"}, "hole barrier": {"bar": "missed, with an error in a change of substrate of 0.80 eV, against a bar of 0.40 and 1.71 for predicting no change", "least_change_taken_as_resolved": "0.8 eV"}}, "failed": {"a barrier's change between two metals on one substrate": "an error of 0.44 eV, against a bar of 0.40 and 0.38 for predicting no change", "work of separation": "an error in a change of 1.04 J/m², against a bar of 0.45 and 0.54 for predicting no change"}}, "known_limit": "Against measurements of liquid metals on crystals with a gap, this method's works of separation did worse than predicting no change. They are those of ideal, clean faces, and can be many times the measured ones, above all on diamond, SiC and nitrides. Our DFT code often warns that a k-mesh, which is shifted off Γ, lacks the crystal's symmetry. For 107 bulk crystals with that warning, the HSE06 gaps were within 0.1 eV of VASP's. Its effect on the slabs is untested.", "warnings": ["Nothing tests how far the two crystals would react in time, or whether this interface could be grown. Other faces, endings or oxygen contents can give very different values."], "substrate": {"formula": "Ta3N5", "space_group": "Cmcm", "lattice_lengths_A": [3.874, 10.24, 10.272], "face": "(001)", "cells_in_the_ending": 1, "outer_planes_before_relaxing": "TaN, N at 0.6 Å, TaN at 2.0 Å", "on_the_relaxed_bare_face": "each element's outermost atom lies at a depth of 0.0 Å for N and 0.2 Å for Ta", "hse06_gap_eV": 2.24, "r2scan_rvv10_gap_without_spin_orbit_coupling_eV": 1.58, "spin_orbit_coupling_included": true, "bare_ionisation_energy_eV": 5.39, "bare_electron_affinity_eV": 3.15}, "film": {"formula": "PdCoO2", "space_group": "R-3m", "lattice_lengths_A": [2.817, 2.817, 17.74], "face": "(0001)", "cells_in_the_ending": 1, "outer_planes_before_relaxing": "Pd, O at 2.0 Å, Co at 3.0 Å", "on_the_relaxed_bare_face": "each element's outermost atom lies at a depth of 0.0 Å for Pd, 2.0 Å for O and 2.9 Å for Co", "note": "The lattice lengths are the unstrained crystal's, and the bare levels the strained film's.", "bare_work_function_eV": 4.28}, "fit": "8 cells of PdCoO₂(0001) on 3 of Ta₃N₅(001), with [14-50] along [310], in 59.5 Å² and 184 atoms; the film is strained by +4.9% and +3.1% in the plane and −1.4% along its normal", "values": {"electron_barrier_eV": 0.48, "hole_barrier_eV": 1.75, "work_of_separation_J_per_m2": 3.43, "shortest_distance_across_A": 2.02, "interface_dipole_eV": 0.64}, "standard_errors": {}, "definitions": {"electron_barrier_eV": "The substrate's conduction edge less the Fermi level.", "hole_barrier_eV": "The Fermi level less the substrate's valence edge.", "work_of_separation_J_per_m2": "The energy to part the interface into two relaxed slabs, with the film still strained.", "shortest_distance_across_A": "The shortest distance between an atom of the substrate and one of the film.", "interface_dipole_eV": "How far joining raises the film's levels against the substrate's, from where a common vacuum level puts them."}, "search": ["the learned potential PET-MAD, with D3's dispersion, relaxed 32 placings of 2 pairs of endings, and has a work of separation of 3.19 J/m² for this one", "Ta₃N₅ ends, before relaxing and in one cell of its face, in TaN, N at 0.6 Å, TaN at 2.0 Å", "PdCoO₂ ends, before relaxing and in one cell of its face, in Pd, O at 2.0 Å, Co at 3.0 Å"], "other_endings": ["in the same DFT with PdCoO₂ ending in O, Co at 1.0 Å, O at 1.9 Å, which ranks 1.72 J/m² behind: electron barrier 1.97 eV, hole barrier 0.26 eV, dipole +2.77 eV and work of separation 1.73 J/m², with a bare work function of 7.89 eV for PdCoO₂ and O–Ta nearest across (its joined cell's furthest atom, of O, moved 0.20 Å; less sure, for charge in r²SCAN's own bands)"], "bonding": "shortest distance across 2.02 Å (Pd–N, the film's atom first); contacts within 1.17 times their covalent radii and 0.7 Å of both atoms' shortest: Pd–N 11.8 per nm² at 2.02–2.25 Å, Pd–Ta 8.4 per nm² at 2.44–2.72 Å", "structure": {"cell_A": [[5.811, 5.12, 0.0], [-5.811, 5.12, 0.0], [0.0, 0.0, 50.4]], "symbols": "Ta N N Ta N N N Ta Ta N N Ta N N N Ta Ta N N Ta N N N Ta Ta N N Ta N N N Ta Ta N N Ta N N N Ta Ta N N Ta N N N Ta Ta N N Ta N N N Ta Ta N N Ta N N N Ta Ta N N Ta N N N Ta Ta N N Ta N N N Ta Ta N N Ta N N N Ta Ta N N Ta N N N Ta Ta N N Ta N N N Ta Ta N N Ta N N N Ta Ta N N Ta N N N Ta O Co O Pd O Co O Pd O Co O Pd O Co O Pd O Co O Pd O Co O Pd O Co O Pd O Co O Pd O Co O Pd O Co O Pd O Co O Pd O Co O Pd O Co O Pd O Co O Pd O Co O Pd O Co O Pd", "substrate_atoms": 120, "positions_from_the_learned_potential_A": [[1.93, 6.58, 7.62], [-0.0, 7.14, 7.36], [-0.0, 9.94, 8.08], [-0.0, 8.36, 9.18], [1.94, 7.63, 9.29], [0.0, 9.78, 10.69], [-0.0, 7.11, 11.09], [1.94, 6.5, 11.29], [0.0, 8.87, 12.5], [1.94, 8.28, 12.64], [1.94, 5.6, 13.11], [1.94, 7.14, 14.45], [-0.0, 7.81, 14.45], [1.94, 5.6, 15.8], [1.94, 8.28, 16.27], [0.0, 8.87, 16.41], [1.94, 6.49, 17.64], [0.0, 7.08, 17.78], [-0.0, 9.76, 18.25], [-0.0, 8.22, 19.59], [1.94, 7.55, 19.59], [-0.0, 9.76, 20.93], [0.0, 7.08, 21.4], [1.94, 6.49, 21.54], [0.0, 8.87, 22.77], [1.94, 8.28, 22.91], [1.94, 5.6, 23.38], [1.94, 7.14, 24.73], [-0.0, 7.81, 24.73], [1.94, 5.6, 26.07], [1.94, 8.28, 26.54], [0.0, 8.87, 26.68], [1.94, 6.5, 27.88], [-0.0, 7.09, 28.03], [0.0, 9.78, 28.54], [-0.01, 8.25, 29.93], [1.94, 7.61, 29.79], [-0.06, 9.63, 31.34], [0.03, 6.92, 31.56], [1.98, 6.38, 31.43], [-1.94, 6.58, 7.62], [1.93, 2.02, 7.36], [1.94, 4.82, 8.08], [1.94, 3.24, 9.18], [-1.94, 7.63, 9.29], [1.94, 4.66, 10.69], [1.94, 1.99, 11.09], [-1.93, 6.5, 11.29], [1.94, 3.75, 12.5], [-1.94, 8.28, 12.64], [-1.94, 5.6, 13.11], [-1.94, 7.14, 14.45], [1.94, 2.69, 14.45], [-1.94, 5.6, 15.8], [-1.94, 8.28, 16.27], [1.94, 3.75, 16.41], [-1.94, 6.49, 17.64], [1.94, 1.96, 17.78], [1.94, 4.64, 18.25], [1.94, 3.1, 19.59], [-1.94, 7.55, 19.59], [1.94, 4.64, 20.93], [1.94, 1.96, 21.4], [-1.94, 6.49, 21.54], [1.94, 3.75, 22.77], [-1.94, 8.28, 22.91], [-1.94, 5.6, 23.38], [-1.94, 7.14, 24.73], [1.94, 2.69, 24.73], [-1.94, 5.6, 26.07], [-1.94, 8.28, 26.54], [1.94, 3.75, 26.68], [-1.93, 6.52, 27.87], [1.94, 1.97, 28.03], [1.95, 4.66, 28.54], [1.95, 3.13, 29.93], [-1.94, 7.49, 29.86], [1.99, 4.5, 31.34], [1.91, 1.79, 31.55], [-1.93, 6.39, 31.57], [-0.0, 1.46, 7.62], [-1.94, 2.02, 7.36], [-1.94, 4.82, 8.08], [-1.94, 3.24, 9.18], [-0.0, 2.51, 9.29], [-1.94, 4.66, 10.69], [-1.94, 1.99, 11.09], [0.0, 1.38, 11.29], [-1.94, 3.75, 12.5], [-0.0, 3.16, 12.64], [0.0, 0.48, 13.11], [0.0, 2.02, 14.45], [-1.94, 2.69, 14.45], [0.0, 0.48, 15.8], [-0.0, 3.16, 16.27], [-1.94, 3.75, 16.41], [-0.0, 1.37, 17.64], [-1.94, 1.96, 17.78], [-1.94, 4.64, 18.25], [-1.94, 3.1, 19.59], [0.0, 2.43, 19.59], [-1.94, 4.64, 20.93], [-1.94, 1.96, 21.4], [-0.0, 1.37, 21.54], [-1.94, 3.75, 22.77], [-0.0, 3.16, 22.91], [0.0, 0.48, 23.38], [0.0, 2.02, 24.73], [-1.94, 2.69, 24.73], [0.0, 0.48, 26.07], [-0.0, 3.16, 26.54], [-1.94, 3.75, 26.68], [0.0, 1.38, 27.88], [-1.94, 1.98, 28.04], [-1.93, 4.68, 28.55], [-1.94, 3.2, 29.91], [-0.0, 2.49, 29.79], [-1.93, 4.47, 31.52], [-1.94, 1.81, 31.47], [-0.04, 1.27, 31.43], [3.88, 3.44, 43.04], [-0.48, 9.42, 42.22], [-4.83, 5.16, 41.28], [-4.84, 5.16, 39.31], [-4.84, 5.16, 37.31], [3.88, 3.46, 36.4], [-0.45, 9.47, 35.44], [-0.22, 9.6, 33.41], [-0.48, 0.88, 43.04], [0.97, 1.74, 42.22], [2.43, 2.6, 41.28], [2.43, 2.6, 39.31], [2.42, 2.61, 37.32], [-0.48, 0.9, 36.4], [0.98, 1.77, 35.5], [1.32, 1.79, 33.52], [0.97, 3.44, 43.04], [2.43, 4.3, 42.22], [3.88, 5.16, 41.28], [3.88, 5.16, 39.31], [3.88, 5.17, 37.3], [0.97, 3.47, 36.39], [2.4, 4.34, 35.44], [2.16, 4.48, 33.41], [2.43, 6.0, 43.04], [-1.93, 1.74, 42.22], [-0.48, 2.6, 41.28], [-0.48, 2.6, 39.31], [-0.48, 2.61, 37.31], [2.42, 6.02, 36.4], [-1.93, 1.75, 35.48], [-1.93, 1.75, 33.47], [-1.93, 3.44, 43.04], [-0.48, 4.3, 42.22], [0.98, 5.16, 41.28], [0.97, 5.16, 39.31], [0.98, 5.16, 37.31], [-1.93, 3.46, 36.38], [-0.46, 4.31, 35.45], [-0.65, 4.28, 33.38], [-0.48, 6.0, 43.04], [0.97, 6.86, 42.22], [2.43, 7.72, 41.28], [2.43, 7.72, 39.31], [2.43, 7.73, 37.31], [-0.48, 6.01, 36.42], [0.96, 6.89, 35.5], [0.63, 6.92, 33.52], [0.97, 8.56, 43.04], [-3.38, 4.3, 42.22], [-1.93, 5.16, 41.28], [-1.93, 5.16, 39.31], [-1.93, 5.14, 37.31], [0.98, 8.59, 36.39], [-3.4, 4.31, 35.45], [-3.22, 4.28, 33.38], [-3.38, 6.0, 43.04], [-1.93, 6.86, 42.22], [-0.48, 7.72, 41.28], [-0.48, 7.72, 39.31], [-0.48, 7.73, 37.32], [-3.39, 6.01, 36.42], [-1.93, 6.86, 35.57], [-1.93, 7.64, 33.65]], "relaxed_positions_A": [[1.93, 6.58, 7.62], [-0.0, 7.14, 7.36], [-0.0, 9.94, 8.08], [-0.0, 8.36, 9.18], [1.94, 7.63, 9.29], [0.0, 9.78, 10.69], [-0.0, 7.11, 11.09], [1.94, 6.5, 11.29], [0.0, 8.87, 12.5], [1.94, 8.28, 12.64], [1.94, 5.6, 13.11], [1.94, 7.14, 14.45], [0.0, 7.81, 14.45], [1.94, 5.6, 15.8], [1.94, 8.28, 16.27], [0.0, 8.87, 16.41], [1.94, 6.49, 17.64], [0.0, 7.08, 17.78], [0.0, 9.76, 18.25], [0.0, 8.22, 19.59], [1.94, 7.55, 19.59], [0.0, 9.76, 20.93], [0.0, 7.08, 21.4], [1.94, 6.49, 21.54], [0.0, 8.87, 22.77], [1.94, 8.28, 22.91], [1.94, 5.6, 23.38], [1.94, 7.14, 24.73], [0.0, 7.81, 24.73], [1.94, 5.6, 26.07], [1.94, 8.28, 26.54], [0.0, 8.87, 26.68], [1.94, 6.5, 27.88], [-0.0, 7.09, 28.02], [-0.01, 9.78, 28.54], [-0.02, 8.24, 29.9], [1.95, 7.61, 29.77], [-0.04, 9.64, 31.32], [0.03, 6.93, 31.52], [1.98, 6.39, 31.46], [-1.94, 6.58, 7.62], [1.93, 2.02, 7.36], [1.94, 4.82, 8.08], [1.94, 3.24, 9.18], [-1.94, 7.63, 9.29], [1.94, 4.66, 10.69], [1.94, 1.99, 11.09], [-1.93, 6.5, 11.29], [1.94, 3.75, 12.5], [-1.94, 8.28, 12.64], [-1.94, 5.6, 13.11], [-1.94, 7.14, 14.45], [1.94, 2.69, 14.45], [-1.94, 5.6, 15.8], [-1.94, 8.28, 16.27], [1.94, 3.75, 16.41], [-1.94, 6.49, 17.64], [1.94, 1.96, 17.78], [1.94, 4.64, 18.25], [1.94, 3.1, 19.59], [-1.94, 7.55, 19.59], [1.94, 4.64, 20.93], [1.94, 1.96, 21.4], [-1.94, 6.49, 21.54], [1.94, 3.75, 22.77], [-1.94, 8.28, 22.91], [-1.94, 5.6, 23.38], [-1.94, 7.14, 24.73], [1.94, 2.69, 24.73], [-1.94, 5.6, 26.07], [-1.94, 8.28, 26.54], [1.94, 3.75, 26.68], [-1.94, 6.52, 27.89], [1.94, 1.97, 28.02], [1.95, 4.66, 28.54], [1.95, 3.12, 29.9], [-1.94, 7.49, 29.84], [1.98, 4.52, 31.32], [1.91, 1.81, 31.52], [-1.94, 6.41, 31.65], [-0.0, 1.46, 7.62], [-1.94, 2.02, 7.36], [-1.94, 4.82, 8.08], [-1.94, 3.24, 9.18], [-0.0, 2.51, 9.29], [-1.94, 4.66, 10.69], [-1.94, 1.99, 11.09], [0.0, 1.38, 11.29], [-1.94, 3.75, 12.5], [0.0, 3.16, 12.64], [0.0, 0.48, 13.11], [0.0, 2.02, 14.45], [-1.94, 2.69, 14.45], [0.0, 0.48, 15.8], [0.0, 3.16, 16.27], [-1.94, 3.75, 16.41], [0.0, 1.37, 17.64], [-1.94, 1.96, 17.78], [-1.94, 4.64, 18.25], [-1.94, 3.1, 19.59], [0.0, 2.43, 19.59], [-1.94, 4.64, 20.93], [-1.94, 1.96, 21.4], [0.0, 1.37, 21.54], [-1.94, 3.75, 22.77], [0.0, 3.16, 22.91], [0.0, 0.48, 23.38], [0.0, 2.02, 24.73], [-1.94, 2.69, 24.73], [0.0, 0.48, 26.07], [0.0, 3.16, 26.54], [-1.94, 3.75, 26.68], [-0.0, 1.38, 27.88], [-1.94, 1.98, 28.04], [-1.94, 4.67, 28.55], [-1.94, 3.2, 29.9], [-0.01, 2.49, 29.77], [-1.93, 4.49, 31.53], [-1.94, 1.82, 31.45], [-0.04, 1.27, 31.46], [3.88, 3.42, 43.04], [-0.48, 9.4, 42.21], [-4.84, 5.13, 41.27], [-4.84, 5.14, 39.3], [-4.84, 5.13, 37.31], [3.88, 3.43, 36.41], [-0.45, 9.43, 35.44], [-0.18, 9.61, 33.4], [-0.48, 0.86, 43.04], [0.97, 1.72, 42.21], [2.43, 2.57, 41.27], [2.43, 2.58, 39.3], [2.43, 2.58, 37.32], [-0.48, 0.87, 36.4], [0.99, 1.74, 35.49], [1.36, 1.77, 33.51], [0.97, 3.42, 43.04], [2.43, 4.28, 42.21], [3.88, 5.13, 41.27], [3.88, 5.14, 39.3], [3.88, 5.14, 37.3], [0.97, 3.44, 36.4], [2.4, 4.31, 35.44], [2.12, 4.49, 33.4], [2.43, 5.98, 43.04], [-1.93, 1.72, 42.21], [-0.48, 2.57, 41.27], [-0.48, 2.58, 39.3], [-0.48, 2.58, 37.31], [2.42, 5.99, 36.4], [-1.93, 1.73, 35.48], [-1.94, 1.74, 33.47], [-1.93, 3.42, 43.04], [-0.48, 4.28, 42.21], [0.98, 5.13, 41.27], [0.97, 5.14, 39.3], [0.98, 5.13, 37.31], [-1.93, 3.43, 36.39], [-0.47, 4.28, 35.45], [-0.66, 4.28, 33.37], [-0.48, 5.98, 43.04], [0.97, 6.84, 42.21], [2.43, 7.69, 41.27], [2.43, 7.7, 39.3], [2.43, 7.7, 37.31], [-0.48, 5.98, 36.42], [0.96, 6.86, 35.49], [0.59, 6.89, 33.51], [0.97, 8.54, 43.04], [-3.38, 4.28, 42.21], [-1.93, 5.13, 41.27], [-1.93, 5.14, 39.3], [-1.93, 5.11, 37.31], [0.98, 8.56, 36.4], [-3.4, 4.28, 35.45], [-3.21, 4.28, 33.37], [-3.38, 5.98, 43.04], [-1.93, 6.84, 42.21], [-0.48, 7.69, 41.27], [-0.48, 7.7, 39.3], [-0.48, 7.7, 37.32], [-3.39, 5.98, 36.42], [-1.93, 6.82, 35.55], [-1.94, 7.73, 33.7]], "largest_force_eV_per_A": 0.061}, "run_times": ["structure search with the learned potential PET-MAD and D3 (184 atoms): 270 s on 16 vCPUs (AMD EPYC).", "r²SCAN+rVV10 potentials and edges of a bulk crystal in our DFT code (16 atoms): 6 s on 16 vCPUs (AMD EPYC).", "HSE06 band edges of a bulk crystal in our DFT code (16 atoms): 13 s on 16 vCPUs (AMD EPYC).", "r²SCAN+rVV10 relaxation of a slab in our DFT code, 5 runs (64 to 184 atoms): 38 to 522 s each on 16 vCPUs (Intel Xeon).", "r²SCAN+rVV10 single point of a slab in our DFT code, 5 runs (64 to 184 atoms): 81 to 662 s each on 16 vCPUs (Intel Xeon)."]}